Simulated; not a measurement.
{"property": "how strain changes a point defect's energies", "host": "monoclinic HfO2", "formula": "HfO2", "defect": "a vacancy of Hf paired with an interstitial H", "symbol": "v_Hf–H_i", "method": "Plane-wave PAW DFT, in a supercell of 144 sites with one k-point away from Γ, Gaussian smearing of 0.01 eV and no symmetry, at 0 K and without vibrations, dispersion or spin–orbit coupling. Each charge starts from its own lowest site, structure and spin, which a search of many sites, rebonded shapes and random moves had found in r²SCAN and HSE06, without strain and with an older build. HSE06 relaxed the atoms to 0.005 eV/Å without strain, and to 0.01 at each strain of the series. DD-r²SCAN, r²SCAN and HSEsol each moved the atoms again, without strain. Each method has its own lattice and elastic constants, and its cutoff's middle is 510 eV in HSE06, 570 eV in DD-r²SCAN, 570 eV in r²SCAN and 570 eV in HSEsol. DD-r²SCAN is a dielectric-dependent global hybrid on r²SCAN, whose 22.0% of exact exchange is the inverse of r²SCAN's optical permittivity. Each relaxed cell was searched for lower electronic states. A strained one starts from the unstrained structure and magnetic order, so another form may come lower under strain. Dipoles come from the stress less the perfect supercell's, averaged over the defect's own symmetry. Charged formation energies have Kumagai and Oba's correction, with r²SCAN's static permittivity and its slope in the strain. Their dipoles take the band edge's own slope, in place of the program's estimated offset.", "known_error": "Against measurements, and as a share of their mean size, HSE06 missed the volumes of 12 dopants in Si, Ge, GaAs and diamond by 20% on average, the pressure shifts of 16 levels in Si, Ge, GaAs and InP by 19%, and the traceless dipoles of 6 defects in Si and diamond by 26%, with every clear sign right. Most of those levels' shifts are largely the band's own. No other host was checked, and so no oxide or nitride.", "definitions": "Strain and stress are positive in tension. The conventional cell's a lies along x and its b in the plane of x and y, and tensors are listed as xx, yy, zz, yz, xz and xy. The elastic dipole is minus the formation energy's slope in the strain, with the atoms' chemical potentials fixed. The relaxation volume is that energy's slope in the pressure, where 1 Å³ is 6.24 meV/GPa. It's the crystal's change of volume at a fixed number of sites. An atom's listed neighbours are only its nearest, and may leave out bonds that are over about a tenth longer. So these volumes and the series leave out the new site that a vacancy's atom may take elsewhere, which its formation volume and enthalpy would include. A charged defect's values depend on where its electrons go, and have the Fermi level tied to the valence band's top unless they name the conduction band. Where a strain splits either edge, dipoles and slopes take its mean, while the series takes the highest valence state and the lowest conduction one. Under biaxial strain the crystal is a film on the named plane with a free face, and under uniaxial stress a bar along the named direction with free sides, both by linear elasticity. The values hold only for the printed form and its copies under the host's symmetry. Any form on an unlike site or along an unlike bond wasn't strained, though it can lie close in energy and have slopes of the other sign.", "notes": ["By the search it can also take the charge -5, 0 and +1, at which it wasn't strained.", "DD-r²SCAN has no value for the charge -1, since an atom moved 0.37 Å from HSE06's structure.", "r²SCAN has no value for the charge -1, since an atom moved 0.43 Å from HSE06's structure.", "HSEsol has no value for the charge -1, since an atom moved 0.41 Å from HSE06's structure.", "At a uniaxial strain of -1% in HSE06, the charge -1 may have changed its form, as an atom moved 0.43 Å."], "host_crystal": {"space_group": "P2_1/c", "a_b_c_Å": {"HSE06": [5.127, 5.174, 5.302], "DD-r²SCAN": [5.102, 5.164, 5.274], "r²SCAN": [5.113, 5.182, 5.295], "HSEsol": [5.083, 5.153, 5.247]}, "β_in_HSE06_degrees": 99.6, "volume_per_atom_Å3": {"HSE06": 11.56, "DD-r²SCAN": 11.42, "r²SCAN": 11.53, "HSEsol": 11.3}, "bulk_modulus_GPa": {"HSE06": 209, "DD-r²SCAN": 202, "r²SCAN": 195, "HSEsol": 197}, "elastic_constants_in_HSE06_GPa": {"C11": 358, "C12": 180, "C13": 107, "C15": 45, "C22": 421, "C23": 174, "C25": -9, "C33": 305, "C35": 2, "C44": 97, "C46": -11, "C55": 101, "C66": 141}, "band_gap_eV": {"HSE06": 5.72, "DD-r²SCAN": 6.59, "r²SCAN": 4.59, "HSEsol": 5.64}, "gap_under_pressure_meV_per_GPa": {"HSE06": 0.4, "DD-r²SCAN": 7.8, "r²SCAN": 5.4, "HSEsol": 11.3}, "dipole_to_add_per_unit_charge_for_the_conduction_band_in_HSE06_eV": [0.9, 1.7, -2.1, 0.0, -2.7, 0.0]}, "states": [{"charge": -1, "net_spin_μB": 0, "structure_in_HSE06": {"point_group_within_0.1_Å": "1", "in_words": "One H lies between the sites, with 1 O at 0.97 Å. A site of Hf, which in the perfect crystal has 7 neighbours at a mean 2.15 Å, is empty, with 1 O at 1.93 Å, 2 O at 2.09 to 2.10 Å and 4 O at 2.29 to 2.42 Å from its middle. The host's other largest moves are O by 0.91 Å and O by 0.58 Å.", "nearest_atoms_Å": ["H 0.45 -0.44 -0.05", "O 1.32 -0.66 0.29", "O 0.69 2.01 0.21", "O 0.58 1.49 1.55", "O -1.13 -1.10 -1.48", "O -1.59 1.63 -1.73", "O -1.65 -1.19 1.31", "O -2.16 1.70 1.18"]}, "Bader_charges_and_volumes_in_HSE06": "H +0.64 e and 2.2 Å³; the perfect host's Hf +2.77 e and 9.8 Å³; the perfect host's O -1.39 e and 12.5 Å³", "elastic_dipole_eV": {"HSE06": [6.4, -1.8, -1.2, 1.8, 2.1, -3.9]}, "relaxation_volume_Å3": {"HSE06": 1.1}, "relaxation_volume_with_the_Fermi_level_at_the_conduction_band_Å3": {"HSE06": 1.0}, "slopes_of_the_formation_energy": {"meV_per_%_of_biaxial_strain": {"(0 0 1)": {"HSE06": -50}}, "meV_per_%_of_strain_under_uniaxial_stress": {"[1 0 0]": {"HSE06": -62}}}}, {"charge": -3, "net_spin_μB": 0, "structure_in_HSE06": {"point_group_within_0.1_Å": "1", "in_words": "One H lies between the sites, with 1 O at 0.98 Å. A site of Hf, which in the perfect crystal has 7 neighbours at a mean 2.15 Å, is empty, with 2 O at 2.06 to 2.14 Å and 5 O at 2.32 to 2.46 Å from its middle.", "nearest_atoms_Å": ["H 0.57 -0.30 -0.18", "O 0.65 -1.21 -0.53", "O 1.30 1.28 0.43", "O 0.18 -0.44 2.27", "O -1.32 1.86 -1.37", "O -1.82 1.96 1.46", "O -2.35 -0.96 1.33", "O -1.81 -0.88 -1.59"]}, "Bader_charges_and_volumes_in_HSE06": "H +0.66 e and 1.7 Å³", "elastic_dipole_eV": {"HSE06": [16.7, 3.4, 2.7, -1.0, -0.8, -0.7], "DD-r²SCAN": [17.8, 2.7, 5.8, -1.0, -1.3, -0.6], "r²SCAN": [16.5, 2.2, 4.6, -0.9, -0.9, -0.6], "HSEsol": [18.2, 1.7, 7.5, -1.1, -1.8, -0.9]}, "relaxation_volume_Å3": {"HSE06": 6.6, "DD-r²SCAN": 8.7, "r²SCAN": 7.9, "HSEsol": 10.0}, "relaxation_volume_with_the_Fermi_level_at_the_conduction_band_Å3": {"HSE06": 6.4, "DD-r²SCAN": 5.0, "r²SCAN": 5.3, "HSEsol": 4.5}, "slopes_of_the_formation_energy": {"meV_per_%_of_biaxial_strain": {"(0 0 1)": {"HSE06": -180, "DD-r²SCAN": -153, "r²SCAN": -147, "HSEsol": -134}}, "meV_per_%_of_strain_under_uniaxial_stress": {"[1 0 0]": {"HSE06": -155, "DD-r²SCAN": -170, "r²SCAN": -157, "HSEsol": -179}}}}], "levels": [{"transition": "(-1/-3)", "above_the_valence_band_eV": {"HSE06": 1.79}, "growth_of_its_distance_from_the_valence_band_meV_per_GPa": {"HSE06": 17}, "growth_of_its_distance_from_the_conduction_band_meV_per_GPa": {"HSE06": -17}}], "agreement_of_the_methods": "Each of the defect's volumes and slopes has 1 to 4 methods. Of the 4 that aren't close to zero, they agree on every sign, and their range is a median 27% of the largest size.", "series_in_HSE06": {"hydrostatic_pressure": {"volume_change_%": [-1.5, 0.0, 1.5], "pressure_GPa": [3.05, 0.0, -3.16], "band_gap_eV": [5.732, 5.718, 5.723], "charge_-1": {"change_in_formation_energy_meV": [33, 0, -12], "mean_distance_from_H_to_its_1_nearest_O_Å": [0.968, 0.967, 0.966], "mean_distance_from_an_empty_site_of_Hf_to_its_neighbours_Å": [2.219, 2.236, 2.26]}, "charge_-3": {"change_in_formation_energy_meV": [144, 0, -120], "mean_distance_from_H_to_its_1_nearest_O_Å": [0.983, 0.979, 0.975], "mean_distance_from_an_empty_site_of_Hf_to_its_neighbours_Å": [2.296, 2.316, 2.339]}, "(-1/-3)_above_the_valence_band_eV": [1.849, 1.794, 1.74]}, "biaxial_strain_on_(0 0 1)": {"strain_%": [-2.0, -1.0, 0.0, 1.0, 2.0], "stress_GPa": [-8.91, -4.41, 0.0, 4.24, 8.28], "volume_change_per_unit_strain": 1.08, "band_gap_eV": [5.882, 5.782, 5.718, 5.67, 5.63], "rise_of_the_valence_top_beyond_its_mean_slope_meV": [-37, -8, 0, -7, -28], "charge_-1": {"change_in_formation_energy_meV": [26, 30, 0, -68, -169], "mean_distance_from_H_to_its_1_nearest_O_Å": [0.967, 0.967, 0.967, 0.966, 0.966], "mean_distance_from_an_empty_site_of_Hf_to_its_neighbours_Å": [2.192, 2.213, 2.236, 2.26, 2.285]}, "charge_-3": {"change_in_formation_energy_meV": [375, 181, 0, -180, -361], "mean_distance_from_H_to_its_1_nearest_O_Å": [0.981, 0.981, 0.979, 0.977, 0.975], "mean_distance_from_an_empty_site_of_Hf_to_its_neighbours_Å": [2.276, 2.296, 2.316, 2.337, 2.357]}, "(-1/-3)_above_the_valence_band_eV": [1.968, 1.869, 1.794, 1.737, 1.697]}, "uniaxial_stress_along_[1 0 0]": {"strain_%": [-1.0, 0.0, 1.0], "stress_GPa": [-2.48, 0.0, 2.59], "volume_change_per_unit_strain": 0.49, "band_gap_eV": [5.737, 5.718, 5.7], "charge_-1": {"change_in_formation_energy_meV": [43, 0, -65], "mean_distance_from_H_to_its_1_nearest_O_Å": [0.967, 0.967, 0.966], "mean_distance_from_an_empty_site_of_Hf_to_its_neighbours_Å": [2.257, 2.236, 2.24]}, "charge_-3": {"change_in_formation_energy_meV": [152, 0, -158], "mean_distance_from_H_to_its_1_nearest_O_Å": [0.98, 0.979, 0.979], "mean_distance_from_an_empty_site_of_Hf_to_its_neighbours_Å": [2.311, 2.316, 2.323]}, "(-1/-3)_above_the_valence_band_eV": [1.848, 1.794, 1.747]}}, "run_times": ["HSE06 relaxation and search for lower states of the perfect supercell, in the DFT code (144 atoms): 42 s on one H200.", "HSE06 relaxation and search for lower states, in the DFT code (144 atoms): 46 s on one H100.", "HSE06 relaxations and searches for lower states under strain of the perfect supercell, in the DFT code, 2 runs (144 atoms): 76 to 92 s each on one H200.", "HSE06 relaxations and searches for lower states under strain of the perfect supercell, in the DFT code (144 atoms): 138 s on one H100.", "HSE06 relaxations and searches for lower states under strain, in the DFT code (144 atoms): 322 s on one H200.", "HSE06 relaxation and search for lower states, in the DFT code (144 atoms): 48 s on one H200.", "HSE06 relaxations and searches for lower states under strain, in the DFT code (144 atoms): 278 s on one H100.", "DD-r²SCAN relaxation and search for lower states of the perfect supercell, in the DFT code (144 atoms): 56 s on one H200.", "DD-r²SCAN relaxation and search for lower states, in the DFT code, 2 runs (144 atoms): 54 to 66 s each on one H200.", "r²SCAN relaxation and search for lower states of the perfect supercell, in the DFT code (144 atoms): 178 s on 16 vCPUs (AMD EPYC).", "r²SCAN relaxation and search for lower states, in the DFT code, 2 runs (144 atoms): 139 to 175 s each on 16 vCPUs (AMD EPYC).", "HSEsol relaxation and search for lower states of the perfect supercell, in the DFT code (144 atoms): 58 s on one H100.", "HSEsol relaxation and search for lower states, in the DFT code (144 atoms): 78 s on one H200.", "HSEsol relaxation and search for lower states, in the DFT code (144 atoms): 78 s on one H100."]}